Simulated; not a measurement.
{"material": "R-3m PtCoO₂(0001) on P2₁/m V₂O₅(001)", "family": "metals on semiconductors and insulators", "design": {"substrate": "V2O5", "film": "PtCoO2", "fit": 1}, "method": "One abrupt interface between two stoichiometric slabs in vacuum, at 0 K, with the film strained to the substrate. Indices are on the axes of each space group's standard setting. Each crystal was relaxed beforehand in r²SCAN+rVV10 in VASP. The learned potential PET-MAD ranked its faces and endings, and with D3 chose the arrangement, and but for magnetic metals and some other magnets set the film's thinning and inner displacements and each slab's far face, which DFT holds as they are. r²SCAN+rVV10 in our DFT code (PAW, 480 eV, dipole correction) relaxed up to 6 Å on each side of the interface, and the same atoms of each slab alone, for up to three pairs of endings. The values are those of the pair with the highest work of separation less the cost of its two cuts, which is the potential's less what the bare slabs gain in DFT. Band edges are those of the unstrained bulk crystals in HSE06, plus any spin–orbit shift from r²SCAN in VASP, lined up by the atoms' potentials in each slab's middle, and followed to the interface along any field there.", "check_against_measurements": {"summary": "The barriers were compared with published measurements on 249 pairs, whatever face was measured and with a pair's two barriers related by its measured gap, and were 0.45 eV off for electrons and 0.53 for holes (root mean square), with the largest misses on wide gaps. Their differences between two substrates under one metal beat predicting none, though for electrons only narrowly without the gaps of over 5 eV, but those between two metals on one substrate didn't: they were 0.44 eV off against 0.38, though 70% of those measured at 0.2 eV or more had the right sign. The works were compared with those of 62 pairs, mostly from liquid drops on ceramics or glass and then raised by 28% (the median by which the solid metals' calculated surface energies exceed their liquids' measured surface tensions), and were 0.76 J/m² too high on average, most of all on nitrides, SiC and diamond, and their differences were worse than predicting none (1.04 against 0.54 J/m²). The dipole is unchecked. Where two metals' barriers were calculated to differ by 0.65 eV or more, the measured difference was typically a third of that, so a ranking of metals is the calculation's, and may not hold in real contacts. The 25 electron barriers that were calculated at 0.6 eV or less, with 1.5 eV or more for holes, were 0.5 eV too low on average. About a fifth of the library was added after this comparison: most of its magnets, ordered alloys and semimetals, every crystal of over 24 atoms, and those with Pr, Nd or a noble gas. Eleven electron barriers with those metals, seven of them Cr's, were then 0.77 eV off, or 0.43 without Cr on BN, which was 2.2 eV too low. Three more were stopped unfinished.", "properties": {"electron barrier": {"bar": "missed, with an error in a change of substrate of 0.63 eV, against a bar of 0.40 and 1.31 for predicting no change", "least_change_taken_as_resolved": "0.65 eV"}, "hole barrier": {"bar": "missed, with an error in a change of substrate of 0.80 eV, against a bar of 0.40 and 1.71 for predicting no change", "least_change_taken_as_resolved": "0.8 eV"}}, "failed": {"a barrier's change between two metals on one substrate": "an error of 0.44 eV, against a bar of 0.40 and 0.38 for predicting no change", "work of separation": "an error in a change of 1.04 J/m², against a bar of 0.45 and 0.54 for predicting no change"}}, "known_limit": "Against measurements of liquid metals on crystals with a gap, this method's works of separation did worse than predicting no change. They are those of ideal, clean faces, and can be many times the measured ones, above all on diamond, SiC and nitrides.", "warnings": ["Nothing tests whether the two crystals would react, or whether this interface could be grown. Other faces, endings or oxygen contents can give very different values."], "caution": "Some of these results are doubtful; see the notes after them.", "substrate": {"formula": "V2O5", "space_group": "P2_1/m", "lattice_lengths_A": [6.248, 3.549, 6.996], "face": "(001)", "cells_in_the_ending": 1, "outer_planes_before_relaxing": "O, VO at 1.5 Å, O₂ at 2.2 Å, V at 2.8 Å", "hse06_gap_eV": 2.83, "r2scan_rvv10_gap_without_spin_orbit_coupling_eV": 1.75, "spin_orbit_coupling_included": false, "bare_ionisation_energy_eV": 9.77, "bare_electron_affinity_eV": 6.94}, "film": {"formula": "PtCoO2", "space_group": "R-3m", "lattice_lengths_A": [2.815, 2.815, 17.819], "face": "(0001)", "cells_in_the_ending": 1, "outer_planes_before_relaxing": "Pt, O at 2.0 Å, Co at 3.0 Å", "note": "The lattice lengths are the unstrained crystal's, and the bare levels the strained film's.", "bare_work_function_eV": 5.66}, "fit": "7 cells of PtCoO₂(0001) on 2 of V₂O₅(001), with [5-4-10] along [010], in 44.4 Å² and 140 atoms; the film is strained by −3.1% and −4.7% in the plane and +1.8% along its normal", "values": {"electron_barrier_eV": 0.34, "hole_barrier_eV": 2.49, "work_of_separation_J_per_m2": 1.44, "shortest_distance_across_A": 1.92, "interface_dipole_eV": -1.61}, "standard_errors": {"electron_barrier_eV": 0.2, "hole_barrier_eV": 0.2, "interface_dipole_eV": 0.2}, "definitions": {"electron_barrier_eV": "The substrate's conduction edge less the Fermi level.", "hole_barrier_eV": "The Fermi level less the substrate's valence edge.", "work_of_separation_J_per_m2": "The energy to part the interface into two relaxed slabs, with the film still strained.", "shortest_distance_across_A": "The shortest distance between an atom of the substrate and one of the film.", "interface_dipole_eV": "How far joining raises the film's levels against the substrate's, from where a common vacuum level puts them.", "standard_errors": "Rough allowances for tied endings, a field in a slab, charge in r²SCAN's bands or a semimetal's gap on the k-mesh. They aren't statistical, and leave out the method's own error."}, "search": ["the learned potential PET-MAD, with D3's dispersion, relaxed 32 placings of 2 pairs of endings, and has a work of separation of 1.46 J/m² for this one", "V₂O₅ ends, before relaxing and in one cell of its face, in O, VO at 1.5 Å, O₂ at 2.2 Å, V at 2.8 Å", "PtCoO₂ ends, before relaxing and in one cell of its face, in Pt, O at 2.0 Å, Co at 3.0 Å"], "other_endings": ["in the same DFT with PtCoO₂ ending in O, Co at 1.0 Å, O at 1.9 Å, which ranks 1.31 J/m² behind: electron barrier 0.94 eV, hole barrier 1.89 eV, dipole +0.10 eV and work of separation 0.21 J/m² (its joined cell's furthest atom, of O, moved 0.08 Å)"], "bonding": "shortest distance across 1.92 Å (Pt–O, the film's atom first); contacts within 1.17 times their covalent radii and 0.7 Å of both atoms' shortest: Pt–O 4.5 per nm² at 1.92–1.94 Å", "structure": {"cell_A": [[-7.098, 0.0, 0.0], [-3.549, -6.248, 0.0], [0.0, 0.0, 46.08]], "symbols": "O O V O O V O O V O O V O O O O V O O V O O V O O V O O O O V O O V O O V O O V O O O O V O O V O O V O O V O O O O V O O V O O V O O V O O O O V O O V O O V O O V O O O Co O Pt O Co O Pt O Co O Pt O Co O Pt O Co O Pt O Co O Pt O Co O Pt O Co O Pt O Co O Pt O Co O Pt O Co O Pt O Co O Pt O Co O Pt O Co O Pt", "substrate_atoms": 84, "positions_from_the_learned_potential_A": [[-4.43, -4.37, 6.61], [-4.44, -0.36, 7.99], [-4.43, -4.76, 8.12], [-6.21, -4.74, 8.73], [-4.44, -2.87, 8.86], [-4.44, -1.34, 9.41], [-6.21, -1.04, 9.87], [-4.44, -5.43, 10.36], [-6.21, -5.11, 10.8], [-6.21, -3.58, 11.33], [-4.44, -1.72, 11.5], [-6.21, -1.68, 12.11], [-6.21, -6.1, 12.23], [-4.44, -4.3, 13.6], [-6.21, -2.1, 13.61], [-4.44, -0.3, 14.98], [-4.44, -4.69, 15.13], [-6.21, -4.69, 15.73], [-4.44, -2.82, 15.88], [-4.44, -1.27, 16.41], [-6.21, -0.96, 16.88], [-4.44, -5.4, 17.33], [-6.21, -5.09, 17.8], [-6.21, -3.54, 18.33], [-4.44, -1.67, 18.48], [-6.21, -1.67, 19.08], [-6.21, -6.06, 19.23], [-4.44, -4.26, 20.6], [-6.21, -2.06, 20.61], [-4.42, -0.22, 22.01], [-4.44, -4.62, 22.11], [-6.2, -4.61, 22.74], [-4.43, -2.75, 22.85], [-4.43, -1.22, 23.39], [-6.22, -0.91, 23.92], [-4.44, -5.32, 24.38], [-6.21, -4.98, 24.81], [-6.2, -3.48, 25.4], [-4.43, -1.56, 25.37], [-6.17, -1.45, 25.98], [-6.24, -6.01, 26.28], [-5.88, -1.84, 27.55], [-7.98, -4.37, 6.61], [-0.89, -0.36, 7.99], [-7.98, -4.76, 8.12], [-9.76, -4.74, 8.73], [-7.99, -2.87, 8.86], [-0.89, -1.34, 9.41], [-2.66, -1.04, 9.87], [-7.99, -5.43, 10.36], [-9.76, -5.11, 10.8], [-2.66, -3.58, 11.33], [-7.99, -1.72, 11.5], [-2.66, -1.68, 12.11], [-9.76, -6.1, 12.23], [-7.99, -4.3, 13.6], [-2.66, -2.1, 13.61], [-0.89, -0.3, 14.98], [-7.99, -4.69, 15.13], [-9.76, -4.69, 15.73], [-7.99, -2.82, 15.88], [-0.89, -1.27, 16.41], [-2.66, -0.96, 16.88], [-7.99, -5.4, 17.33], [-9.76, -5.09, 17.8], [-2.66, -3.54, 18.33], [-7.99, -1.67, 18.48], [-2.66, -1.67, 19.08], [-9.76, -6.06, 19.23], [-7.99, -4.26, 20.6], [-2.66, -2.06, 20.61], [-0.89, -0.24, 21.99], [-7.98, -4.61, 22.12], [-2.66, -4.63, 22.72], [-7.98, -2.75, 22.89], [-0.88, -1.2, 23.39], [-2.64, -0.93, 23.92], [-7.97, -5.29, 24.37], [-9.76, -4.96, 24.73], [-2.66, -3.43, 25.24], [-7.97, -1.58, 25.57], [-2.67, -1.55, 25.99], [-9.74, -5.91, 26.25], [-2.88, -2.18, 27.5], [-7.15, -1.97, 39.47], [-7.65, -3.46, 38.54], [-8.15, -4.94, 37.49], [-8.15, -4.94, 35.51], [-8.16, -4.93, 33.51], [-7.13, -1.96, 32.5], [-7.63, -3.44, 31.53], [-7.64, -3.47, 29.4], [-6.64, -4.65, 39.47], [-7.15, -6.14, 38.54], [-4.09, -1.37, 37.49], [-4.1, -1.37, 35.51], [-4.1, -1.37, 33.5], [-6.62, -4.63, 32.5], [-7.12, -6.12, 31.52], [-7.12, -6.07, 29.39], [-4.62, -2.87, 39.47], [-5.12, -4.35, 38.54], [-5.62, -5.84, 37.49], [-5.62, -5.83, 35.51], [-5.62, -5.84, 33.51], [-4.59, -2.85, 32.49], [-5.09, -4.33, 31.52], [-5.1, -4.34, 29.37], [-4.11, -5.54, 39.47], [-1.06, -0.78, 38.54], [-1.56, -2.27, 37.49], [-1.56, -2.26, 35.51], [-1.56, -2.26, 33.51], [-4.09, -5.53, 32.5], [-1.04, -0.76, 31.53], [-1.04, -0.71, 29.43], [-9.18, -3.76, 39.47], [-9.68, -5.24, 38.54], [-6.63, -0.48, 37.49], [-6.63, -0.48, 35.51], [-6.62, -0.47, 33.51], [-9.16, -3.74, 32.49], [-9.66, -5.22, 31.51], [-9.66, -5.22, 29.35], [-5.12, -0.19, 39.47], [-5.62, -1.67, 38.54], [-6.12, -3.16, 37.49], [-6.13, -3.16, 35.51], [-6.12, -3.15, 33.51], [-5.1, -0.17, 32.49], [-5.6, -1.64, 31.46], [-5.65, -1.67, 29.46], [-2.59, -1.08, 39.47], [-3.09, -2.57, 38.54], [-3.59, -4.05, 37.49], [-3.59, -4.05, 35.51], [-3.59, -4.04, 33.51], [-2.57, -1.07, 32.49], [-3.07, -2.56, 31.44], [-3.04, -2.5, 29.42]], "relaxed_positions_A": [[-4.43, -4.37, 6.61], [-4.44, -0.36, 7.99], [-4.43, -4.76, 8.12], [-6.21, -4.74, 8.73], [-4.44, -2.87, 8.86], [-4.44, -1.34, 9.41], [-6.21, -1.04, 9.87], [-4.44, -5.43, 10.36], [-6.21, -5.11, 10.8], [-6.21, -3.58, 11.33], [-4.44, -1.72, 11.5], [-6.21, -1.68, 12.11], [-6.21, -6.1, 12.23], [-4.44, -4.3, 13.6], [-6.21, -2.1, 13.61], [-4.44, -0.3, 14.98], [-4.44, -4.69, 15.13], [-6.21, -4.69, 15.73], [-4.44, -2.82, 15.88], [-4.44, -1.27, 16.41], [-6.21, -0.96, 16.88], [-4.44, -5.4, 17.33], [-6.21, -5.09, 17.8], [-6.21, -3.54, 18.33], [-4.44, -1.67, 18.48], [-6.21, -1.67, 19.08], [-6.21, -6.06, 19.23], [-4.44, -4.26, 20.6], [-6.21, -2.06, 20.61], [-4.42, -0.25, 22.01], [-4.44, -4.6, 22.12], [-6.2, -4.65, 22.73], [-4.43, -2.77, 22.85], [-4.42, -1.23, 23.38], [-6.21, -0.94, 23.94], [-4.43, -5.36, 24.35], [-6.2, -5.03, 24.81], [-6.19, -3.51, 25.4], [-4.42, -1.59, 25.4], [-6.17, -1.55, 25.97], [-6.23, -6.04, 26.25], [-5.93, -1.84, 27.57], [-7.98, -4.37, 6.61], [-0.89, -0.36, 7.99], [-7.98, -4.76, 8.12], [-9.76, -4.74, 8.73], [-7.99, -2.87, 8.86], [-0.89, -1.34, 9.41], [-2.66, -1.04, 9.87], [-7.99, -5.43, 10.36], [-9.76, -5.11, 10.8], [-2.66, -3.58, 11.33], [-7.99, -1.72, 11.5], [-2.66, -1.68, 12.11], [-9.76, -6.1, 12.23], [-7.99, -4.3, 13.6], [-2.66, -2.1, 13.61], [-0.89, -0.3, 14.98], [-7.99, -4.69, 15.13], [-9.76, -4.69, 15.73], [-7.99, -2.82, 15.88], [-0.89, -1.27, 16.41], [-2.66, -0.96, 16.88], [-7.99, -5.4, 17.33], [-9.76, -5.09, 17.8], [-2.66, -3.54, 18.33], [-7.99, -1.67, 18.48], [-2.66, -1.67, 19.08], [-9.76, -6.06, 19.23], [-7.99, -4.26, 20.6], [-2.66, -2.06, 20.61], [-0.89, -0.26, 22.0], [-7.98, -4.6, 22.12], [-2.66, -4.66, 22.71], [-7.97, -2.77, 22.88], [-0.88, -1.21, 23.39], [-2.64, -0.96, 23.94], [-7.97, -5.34, 24.34], [-9.75, -5.01, 24.75], [-2.65, -3.47, 25.27], [-7.97, -1.61, 25.56], [-2.66, -1.61, 25.98], [-9.74, -5.96, 26.22], [-2.86, -2.15, 27.54], [-7.16, -1.96, 39.51], [-7.66, -3.44, 38.59], [-8.15, -4.92, 37.53], [-8.16, -4.92, 35.56], [-8.17, -4.92, 33.54], [-7.14, -1.94, 32.53], [-7.64, -3.42, 31.54], [-7.66, -3.46, 29.42], [-6.65, -4.63, 39.51], [-7.15, -6.12, 38.59], [-4.1, -1.35, 37.53], [-4.1, -1.35, 35.56], [-4.1, -1.35, 33.54], [-6.63, -4.62, 32.53], [-7.13, -6.1, 31.52], [-7.15, -6.06, 29.42], [-4.62, -2.85, 39.51], [-5.12, -4.33, 38.59], [-5.62, -5.82, 37.53], [-5.62, -5.82, 35.56], [-5.63, -5.82, 33.54], [-4.6, -2.83, 32.52], [-5.1, -4.31, 31.53], [-5.12, -4.33, 29.4], [-4.11, -5.53, 39.51], [-1.07, -0.76, 38.59], [-1.56, -2.25, 37.53], [-1.57, -2.24, 35.56], [-1.57, -2.25, 33.54], [-4.09, -5.51, 32.53], [-1.05, -0.75, 31.53], [-1.05, -0.69, 29.44], [-9.18, -3.74, 39.51], [-9.69, -5.23, 38.59], [-6.63, -0.46, 37.53], [-6.64, -0.46, 35.56], [-6.63, -0.46, 33.55], [-9.17, -3.73, 32.52], [-9.66, -5.21, 31.52], [-9.68, -5.19, 29.4], [-5.13, -0.17, 39.51], [-5.63, -1.66, 38.59], [-6.13, -3.14, 37.53], [-6.13, -3.14, 35.56], [-6.12, -3.14, 33.54], [-5.11, -0.16, 32.52], [-5.61, -1.63, 31.48], [-5.67, -1.67, 29.47], [-2.59, -1.06, 39.51], [-3.09, -2.55, 38.59], [-3.59, -4.03, 37.53], [-3.59, -4.03, 35.56], [-3.6, -4.02, 33.54], [-2.58, -1.05, 32.52], [-3.08, -2.54, 31.46], [-3.05, -2.47, 29.44]], "largest_force_eV_per_A": 0.052}, "notes_on_the_results": {"warnings": ["The Fermi level has reached r²SCAN's own conduction band, whose carriers hold it back, so the barriers are less sure. The edges are read just behind the relaxed atoms."]}, "run_times": ["structure search with the learned potential PET-MAD and D3 (140 atoms): 246 s on 16 vCPUs (AMD EPYC).", "r²SCAN+rVV10 potentials and edges of a bulk crystal in our DFT code (14 atoms): 6 s on 16 vCPUs (AMD EPYC).", "HSE06 band edges of a bulk crystal in our DFT code (14 atoms): 11 s on 16 vCPUs (AMD EPYC).", "r²SCAN+rVV10 relaxation of a slab in our DFT code, 5 runs (56 to 140 atoms): 71 to 699 s each on 16 vCPUs (AMD EPYC, Intel Xeon).", "r²SCAN+rVV10 single point of a slab in our DFT code, 5 runs (56 to 140 atoms): 31 to 482 s each on 16 vCPUs (AMD EPYC, Intel Xeon)."]}